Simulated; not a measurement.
{"formula": "Mg6ZrO8", "space_group": "Fm-3m", "property": "effective masses", "method": {"name": "r²SCAN without spin–orbit coupling or phonons, as the bare bands' conductivity masses, averaged over each edge's carriers at 300 K", "program": "The DFT code and BoltzTraP2 26.3.1", "known_error": "In our tests against HSE06 with spin–orbit coupling, r²SCAN's mean masses were 8% off for the electrons of 12 semiconductors and 13% off for the holes of nine, which were mostly too light."}, "notes": ["The distance to the next band is the least at one k-point, among the states within 0.1 eV of the edge.", "Coordinates of k are in the reciprocal axes of the conventional cell.", "The remaining notes are on the crystal's structure and ground state.", "The gap in r²SCAN is typically 20 to 30% too narrow, by our tests."], "values": {"electron_mass_mₑ": 0.39, "electron_density_of_states_mass_mₑ": 0.39, "effective_density_of_conduction_states_at_300_K_per_cm3": 6e+18, "conduction_bottom_at": "Γ", "distance_to_the_next_conduction_band_eV": 0.25, "hole_mass_mₑ": 2.6, "hole_density_of_states_mass_mₑ": 16, "effective_density_of_valence_states_at_300_K_per_cm3": 1.6e+21, "valence_top_at": "near k = (0.39, 0.39, 0.03)", "distance_to_the_next_valence_band_eV": 0.0}, "structure": {"cell": {"a": 8.577}, "sites": [["Mg", "24d", 0, 0.25, 0.25], ["Zr", "4a", 0, 0, 0], ["O", "8c", 0.25, 0.25, 0.25], ["O", "24e", 0.2404, 0, 0]], "relaxed_in": "r²SCAN", "starting_structure": "a guess, made by putting other elements into a structure that a learned potential had relaxed, and scaling its cell"}, "ground_state": {"method": "r²SCAN", "program": "dft", "energy_above_hull_meV_per_atom": 139, "magnetic_order": "none"}, "run_times": {"this_property": ["r²SCAN single point with band energies, 3 runs (15 atoms, 4×4×4 k-mesh): from 6 s (bands at 20 k-points) to 10 s (bands at 45 k-points) on 4 vCPUs (AMD EPYC), summing to 22 s.", "r²SCAN single point with band energies, 4 runs (15 atoms, 4×4×4 k-mesh): from 6 s (bands at 123 k-points) to 14 s (bands at 320 k-points) on 16 vCPUs (AMD EPYC), summing to 36 s.", "BoltzTraP2, band interpolation and Boltzmann transport (15 atoms, 7 bands, 396 irreducible k-points): 13 s on 4 vCPUs (Intel Xeon).", "Together these used 12 vCPU-minutes."]}}